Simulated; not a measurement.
{"series": "The 180° wall on (21-30), an IDB* with a kink every 2½ cells, whose step moves those kinks, in bulk MgTe that is strained across its polar axis", "what_changes": "the biaxial strain", "about": "These values are gathered from the members' own records, and the series may have further members that aren't given here. A pair of members is compared in the methods that have both. The methods disagree on it if two put it in opposite orders, each by more than any stated margin, and it's otherwise too close to tell if one is within that margin. Signs are counted likewise. A percentage is null where the mean size is within the margin. Agreement between methods doesn't show that they're right.", "quantities": [{"quantity": "the wall's energy, in mJ/m²", "methods_and_checks": ["Plane-wave PAW DFT at 0 K in the DFT code. r²SCAN+rVV10, r²SCAN and PBEsol each have their own structures, and the LDA and HSE06 are single points on the first's, scaled to their own lattices. No directly measured wall energy was found to check these against."], "members": [{"member": "−3%", "r²SCAN+rVV10": 108.2, "r²SCAN": 97.4, "PBEsol": 94.9, "LDA": 105.5, "HSE06": 93.4}, {"member": "0%", "r²SCAN+rVV10": 83.9, "r²SCAN": 75.4, "PBEsol": 73.8, "LDA": 82.6, "HSE06": 72.6}], "agreement": {"margin": 2.0, "all methods": {"on_each_member's_sign": {"agree": 2, "disagree": 0}, "on_each_pair's_order": {"agree": 1, "disagree": 0}}, "r²SCAN against r²SCAN+rVV10": {"on_each_member's_sign": {"agree": 2, "disagree": 0}, "on_each_pair's_order": {"agree": 1, "disagree": 0}, "mean_difference": -9.65, "mean_absolute_difference_as_percent_of_the_mean_size": 10.0, "mean_absolute_difference_in_changes_between_members_as_percent_of_their_mean_size": 9.5}, "PBEsol against r²SCAN+rVV10": {"on_each_member's_sign": {"agree": 2, "disagree": 0}, "on_each_pair's_order": {"agree": 1, "disagree": 0}, "mean_difference": -11.7, "mean_absolute_difference_as_percent_of_the_mean_size": 12.2, "mean_absolute_difference_in_changes_between_members_as_percent_of_their_mean_size": 13.2}, "LDA against r²SCAN+rVV10": {"on_each_member's_sign": {"agree": 2, "disagree": 0}, "on_each_pair's_order": {"agree": 1, "disagree": 0}, "mean_difference": -2.0, "mean_absolute_difference_as_percent_of_the_mean_size": 2.1, "mean_absolute_difference_in_changes_between_members_as_percent_of_their_mean_size": 5.8}, "HSE06 against r²SCAN+rVV10": {"on_each_member's_sign": {"agree": 2, "disagree": 0}, "on_each_pair's_order": {"agree": 1, "disagree": 0}, "mean_difference": -13.1, "mean_absolute_difference_as_percent_of_the_mean_size": 13.6, "mean_absolute_difference_in_changes_between_members_as_percent_of_their_mean_size": 14.4}}}, {"quantity": "the barrier to one step of the whole wall, in mJ/m²", "methods_and_checks": ["Plane-wave PAW DFT at 0 K in the DFT code. r²SCAN+rVV10, r²SCAN and PBEsol each have their own structures, and the LDA and HSE06 are single points on the first's, scaled to their own lattices. These barriers are for a periodic cell, and none has been checked against a measurement. In AlN eight defects' effects on one changed by 100% of their mean size, on average, in a cell of twice the area."], "members": [{"member": "−3%", "r²SCAN+rVV10": 70.9, "r²SCAN": 70.2, "PBEsol": 66.1, "LDA": 69.8, "HSE06": 68.2}, {"member": "0%", "r²SCAN+rVV10": 56.0, "r²SCAN": 55.8, "PBEsol": 51.5, "LDA": 54.5, "HSE06": 54.3}], "agreement": {"margin": 2.0, "all methods": {"on_each_member's_sign": {"agree": 2, "disagree": 0}, "on_each_pair's_order": {"agree": 1, "disagree": 0}}, "r²SCAN against r²SCAN+rVV10": {"on_each_member's_sign": {"agree": 2, "disagree": 0}, "on_each_pair's_order": {"agree": 1, "disagree": 0}, "mean_difference": -0.45, "mean_absolute_difference_as_percent_of_the_mean_size": 0.7, "mean_absolute_difference_in_changes_between_members_as_percent_of_their_mean_size": 3.4}, "PBEsol against r²SCAN+rVV10": {"on_each_member's_sign": {"agree": 2, "disagree": 0}, "on_each_pair's_order": {"agree": 1, "disagree": 0}, "mean_difference": -4.65, "mean_absolute_difference_as_percent_of_the_mean_size": 7.3, "mean_absolute_difference_in_changes_between_members_as_percent_of_their_mean_size": 2.0}, "LDA against r²SCAN+rVV10": {"on_each_member's_sign": {"agree": 2, "disagree": 0}, "on_each_pair's_order": {"agree": 1, "disagree": 0}, "mean_difference": -1.3, "mean_absolute_difference_as_percent_of_the_mean_size": 2.0, "mean_absolute_difference_in_changes_between_members_as_percent_of_their_mean_size": 2.7}, "HSE06 against r²SCAN+rVV10": {"on_each_member's_sign": {"agree": 2, "disagree": 0}, "on_each_pair's_order": {"agree": 1, "disagree": 0}, "mean_difference": -2.2, "mean_absolute_difference_as_percent_of_the_mean_size": 3.5, "mean_absolute_difference_in_changes_between_members_as_percent_of_their_mean_size": 6.7}}}]}